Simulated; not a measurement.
{"material": "Pmc2₁ AlInN₂(100) [wurtzite (11-20)] on R-3m B₆P(01-12)", "family": "junctions of semiconductors and insulators", "design": {"substrate": "B6P", "film": "AlInN2", "fit": 1}, "method": "One abrupt interface between two stoichiometric slabs in vacuum, at 0 K, with the film strained to the substrate. Indices are on the axes of each space group's standard setting. Each crystal was relaxed beforehand in r²SCAN+rVV10 in VASP. The learned potential PET-MAD ranked its faces and endings, and with D3 chose the arrangement, and but for magnetic metals and some other magnets set the film's thinning and inner displacements and each slab's far face, which DFT holds as they are. r²SCAN+rVV10 in our DFT code (PAW, 480 eV, dipole correction) relaxed up to 6 Å on each side of the interface, and the same atoms of each slab alone, for up to three pairs of endings. The values are those of the pair with the highest work of separation less the cost of its two cuts, which is the potential's less what the bare slabs gain in DFT. Band edges are those of the unstrained bulk crystals in HSE06, plus any spin–orbit shift from r²SCAN in VASP, lined up by the atoms' potentials in each slab's middle, and followed to the interface along any field there.", "check_against_measurements": {"summary": "The valence offsets were compared with published measurements on 103 pairs, whatever face was measured, and the conduction offsets on 40, many of them derived from measured gaps. They were 0.91 and 0.93 eV off (root mean square). Half of the valence offsets were within 0.38 eV, but 19 missed by over 1 eV, and the worst by 3.9 eV. Sorted afterwards, those with a face that is said to be made neutral by a partly filled plane, or with a warning of a field, did no better than predicting no change, and those with a gap of over 6 eV were about 1.2 eV off. The work and the dipole are unchecked. About a fifth of the library was added after this comparison: most of its magnets, ordered alloys and semimetals, every crystal of over 24 atoms, and those with Pr, Nd or a noble gas.", "properties": {"valence offset": {"bar": "missed, with a mean error in a change of 0.92 eV, against a bar of 0.35 and 1.76 for predicting no change", "least_change_taken_as_resolved": "0.95 eV"}, "conduction offset": {"bar": "missed, with a mean error in a change of 0.70 eV, against a bar of 0.35 and 1.42 for predicting no change", "least_change_taken_as_resolved": "0.95 eV"}}}, "warnings": ["Under this face, AlInN₂'s ordered cell has planes with unlike shares of In and Al, where a random alloy's are alike. So its bare levels and the values belong to this ordering and ending, and needn't be the alloy's.", "AlInN₂ is a small ordered cell, which stands for a crystal whose mixed atoms are usually disordered. Its gap and band edges may differ from a random one's by a few tenths of an eV.", "Nothing tests how far the two crystals would react in time, or whether this interface could be grown. Other faces, endings or oxygen contents can give very different values."], "substrate": {"formula": "B6P", "space_group": "R-3m", "lattice_lengths_A": [5.972, 5.972, 11.814], "face": "(01-12)", "cells_in_the_ending": 1, "outer_planes_before_relaxing": "B₃, P at 0.7 Å, B₃ at 1.1 Å, B₃ at 1.7 Å", "on_the_relaxed_bare_face": "each element's outermost atom lies at a depth of 0.0 Å for B and 0.4 Å for P", "hse06_gap_eV": 3.2, "r2scan_rvv10_gap_without_spin_orbit_coupling_eV": 2.64, "spin_orbit_coupling_included": false, "bare_ionisation_energy_eV": 6.59, "bare_electron_affinity_eV": 3.39}, "film": {"formula": "AlInN2", "space_group": "Pmc2_1", "lattice_lengths_A": [3.288, 5.762, 5.368], "face": "(100)", "cells_in_the_ending": 1, "outer_planes_before_relaxing": "Al₂N₂, In₂N₂ at 1.6 Å", "on_the_relaxed_bare_face": "each element's outermost atom lies at a depth of 0.0 Å for N, 0.3 Å for Al and 1.6 Å for In", "note": "The lattice lengths are the unstrained crystal's, and the bare levels the strained film's.", "hse06_gap_eV": 2.51, "r2scan_rvv10_gap_without_spin_orbit_coupling_eV": 1.75, "spin_orbit_coupling_included": true, "bare_ionisation_energy_eV": 6.84, "bare_electron_affinity_eV": 4.32}, "fit": "1 cell of AlInN₂(100) on 1 of B₆P(01-12), with [001] along [01-1-1], in 31.3 Å² and 118 atoms; the film is strained by +3.6% and −2.5% in the plane and −0.5% along its normal", "values": {"valence_offset_eV": -0.9, "conduction_offset_eV": -1.59, "work_of_separation_J_per_m2": 3.59, "shortest_distance_across_A": 1.52, "interface_dipole_eV": -0.66, "alignment": "staggered (type II), with the lower conduction edge in AlInN₂ and the higher valence edge in B₆P"}, "standard_errors": {}, "definitions": {"valence_offset_eV": "The film's valence edge less the substrate's.", "conduction_offset_eV": "The film's conduction edge less the substrate's.", "work_of_separation_J_per_m2": "The energy to part the interface into two relaxed slabs, with the film still strained.", "shortest_distance_across_A": "The shortest distance between an atom of the substrate and one of the film.", "interface_dipole_eV": "How far joining raises the film's levels against the substrate's, from where a common vacuum level puts them."}, "search": ["the learned potential PET-MAD, with D3's dispersion, relaxed 32 placings of 2 pairs of endings, and has a work of separation of 3.85 J/m² for this one", "B₆P ends, before relaxing and in one cell of its face, in B₃, P at 0.7 Å, B₃ at 1.1 Å, B₃ at 1.7 Å", "AlInN₂ ends, before relaxing and in one cell of its face, in Al₂N₂, In₂N₂ at 1.6 Å", "AlInN₂'s indices are on its ordered cell's axes, and its (100) is the (11-20) face of its parent wurtzite"], "other_endings": ["in the same DFT with AlInN₂ ending in In₂N₂, Al₂N₂ at 1.6 Å, which ranks 0.66 J/m² behind: valence offset −0.67 eV, conduction offset −1.36 eV, dipole −1.56 eV and work of separation 2.92 J/m², with a bare ionisation energy of 5.70 eV for AlInN₂ and N–B nearest across (its joined cell's furthest atom, of In, moved 0.46 Å)"], "bonding": "shortest distance across 1.52 Å (N–B, the film's atom first); contacts within 1.17 times their covalent radii and 0.7 Å of both atoms' shortest: N–B 6.4 per nm² at 1.52–1.55 Å, Al–B 3.2 per nm² at 2.08 Å, Al–P 3.2 per nm² at 2.55 Å", "structure": {"cell_A": [[5.234, 0.0, 0.0], [0.0, 5.972, 0.0], [0.0, 0.0, 51.2]], "symbols": "B B B P B B B B B B P B B B B B B P B B B B B B P B B B B B B P B B B B B B P B B B B B B P B B B B B B P B B B B B B P B B B B B B P B B B In In N N Al Al N N In In N N Al Al N N In In N N Al Al N N In In N N Al Al N N In In N N Al Al N N In In N N Al Al N N", "substrate_atoms": 70, "positions_from_the_learned_potential_A": [[3.92, 2.99, 6.87], [0.07, 2.18, 6.98], [0.07, 3.8, 6.98], [2.77, 0.0, 7.23], [3.85, 1.52, 7.74], [3.85, 4.46, 7.74], [1.21, 2.99, 8.07], [2.89, 2.99, 8.24], [0.22, 4.43, 8.56], [0.23, 1.54, 8.55], [1.27, 0.0, 8.88], [3.98, 3.92, 9.45], [3.98, 2.05, 9.44], [0.23, 2.99, 9.57], [2.07, 0.0, 10.6], [3.54, 5.03, 10.71], [3.55, 0.94, 10.71], [1.08, 2.98, 11.29], [2.08, 4.58, 11.64], [2.08, 1.39, 11.64], [4.62, 0.0, 11.92], [1.11, 0.0, 12.12], [3.65, 1.39, 12.41], [3.65, 4.58, 12.41], [4.64, 2.99, 12.76], [2.18, 0.94, 13.34], [2.18, 5.03, 13.34], [3.67, 0.0, 13.46], [0.23, 2.99, 14.48], [1.72, 2.05, 14.59], [1.72, 3.92, 14.59], [4.5, 0.0, 15.18], [0.25, 1.59, 15.53], [0.25, 4.38, 15.53], [2.79, 2.99, 15.81], [4.51, 2.99, 16.01], [1.82, 4.38, 16.3], [1.82, 1.59, 16.3], [2.81, 0.0, 16.65], [0.35, 3.92, 17.24], [0.35, 2.05, 17.24], [1.84, 2.99, 17.35], [3.64, 0.0, 18.37], [5.13, 5.03, 18.48], [5.13, 0.94, 18.48], [2.67, 2.99, 19.07], [3.66, 4.58, 19.42], [3.66, 1.39, 19.42], [0.97, 0.0, 19.71], [2.69, 0.0, 19.91], [5.23, 1.39, 20.19], [5.23, 4.58, 20.19], [0.98, 2.99, 20.53], [3.75, 0.93, 21.12], [3.76, 5.03, 21.11], [0.0, 5.97, 21.25], [1.84, 3.0, 22.24], [3.32, 2.04, 22.36], [3.33, 3.91, 22.34], [0.84, 0.01, 22.98], [1.84, 1.59, 23.3], [1.86, 4.41, 23.28], [4.4, 2.97, 23.54], [0.89, 3.0, 23.74], [3.45, 4.39, 24.01], [3.41, 1.55, 24.06], [4.43, 5.96, 24.53], [2.0, 3.92, 24.95], [1.96, 2.12, 24.93], [3.55, 2.93, 25.09], [3.43, 1.79, 44.3], [0.82, 5.89, 44.31], [1.37, 1.93, 44.33], [3.99, 5.75, 44.33], [0.86, 2.88, 42.79], [3.48, 4.8, 42.79], [4.23, 3.06, 42.81], [1.61, 4.62, 42.81], [3.5, 1.88, 41.14], [0.88, 5.8, 41.14], [1.32, 1.97, 41.13], [3.94, 5.7, 41.13], [0.84, 2.89, 39.51], [3.45, 4.79, 39.51], [4.2, 3.04, 39.51], [1.59, 4.64, 39.51], [3.48, 1.88, 37.87], [0.87, 5.8, 37.87], [1.31, 1.96, 37.87], [3.93, 5.71, 37.87], [0.84, 2.89, 36.24], [3.45, 4.79, 36.24], [4.2, 3.04, 36.24], [1.59, 4.64, 36.24], [3.48, 1.88, 34.6], [0.87, 5.8, 34.6], [1.31, 1.96, 34.6], [3.93, 5.71, 34.6], [0.84, 2.89, 32.96], [3.45, 4.79, 32.96], [4.2, 3.04, 32.96], [1.59, 4.64, 32.96], [3.48, 1.88, 31.33], [0.87, 5.8, 31.33], [1.31, 1.96, 31.33], [3.93, 5.71, 31.33], [0.83, 2.89, 29.74], [3.45, 4.78, 29.73], [4.19, 3.05, 29.67], [1.58, 4.64, 29.64], [3.48, 1.87, 28.04], [0.93, 5.77, 27.93], [1.32, 1.9, 28.2], [3.99, 5.73, 28.13], [0.9, 2.74, 26.59], [3.59, 4.79, 26.61], [4.28, 3.06, 26.4], [1.76, 4.46, 26.37]], "relaxed_positions_A": [[3.92, 2.99, 6.87], [0.07, 2.18, 6.98], [0.07, 3.8, 6.98], [2.77, 0.0, 7.23], [3.85, 1.52, 7.74], [3.85, 4.46, 7.74], [1.21, 2.99, 8.07], [2.89, 2.99, 8.24], [0.22, 4.43, 8.56], [0.23, 1.54, 8.55], [1.27, 0.0, 8.88], [3.98, 3.92, 9.45], [3.98, 2.05, 9.44], [0.23, 2.99, 9.57], [2.07, 0.0, 10.6], [3.54, 5.03, 10.71], [3.55, 0.94, 10.71], [1.08, 2.98, 11.29], [2.08, 4.58, 11.64], [2.08, 1.39, 11.64], [4.62, 0.0, 11.92], [1.11, 0.0, 12.12], [3.65, 1.39, 12.41], [3.65, 4.58, 12.41], [4.64, 2.99, 12.76], [2.18, 0.94, 13.34], [2.18, 5.03, 13.34], [3.67, 0.0, 13.46], [0.23, 2.99, 14.48], [1.72, 2.05, 14.59], [1.72, 3.92, 14.59], [4.5, 0.0, 15.18], [0.25, 1.59, 15.53], [0.25, 4.38, 15.53], [2.79, 2.99, 15.81], [4.51, 2.99, 16.01], [1.82, 4.38, 16.3], [1.82, 1.59, 16.3], [2.81, 0.0, 16.65], [0.35, 3.92, 17.24], [0.35, 2.05, 17.24], [1.84, 2.99, 17.35], [3.64, 0.0, 18.37], [5.13, 5.03, 18.48], [5.13, 0.94, 18.48], [2.67, 2.99, 19.07], [3.66, 4.58, 19.42], [3.66, 1.39, 19.42], [0.97, 0.0, 19.71], [2.69, 0.0, 19.91], [5.23, 1.39, 20.19], [5.23, 4.58, 20.19], [0.99, 2.99, 20.54], [3.75, 0.93, 21.12], [3.76, 5.03, 21.12], [0.01, 5.97, 21.25], [1.82, 3.0, 22.25], [3.31, 2.04, 22.37], [3.31, 3.92, 22.36], [0.84, 0.01, 23.0], [1.84, 1.6, 23.31], [1.85, 4.41, 23.3], [4.39, 2.98, 23.56], [0.88, 3.0, 23.74], [3.44, 4.4, 24.03], [3.41, 1.56, 24.09], [4.42, 5.97, 24.55], [2.0, 3.91, 24.98], [1.95, 2.12, 24.96], [3.54, 2.95, 25.11], [3.4, 1.81, 44.35], [0.79, 5.91, 44.35], [1.34, 1.95, 44.38], [3.95, 5.76, 44.37], [0.83, 2.9, 42.84], [3.44, 4.81, 42.84], [4.19, 3.08, 42.85], [1.58, 4.63, 42.86], [3.47, 1.9, 41.18], [0.85, 5.81, 41.18], [1.29, 1.99, 41.18], [3.9, 5.72, 41.18], [0.81, 2.91, 39.55], [3.42, 4.8, 39.55], [4.17, 3.06, 39.55], [1.55, 4.65, 39.55], [3.45, 1.89, 37.92], [0.83, 5.82, 37.92], [1.28, 1.98, 37.92], [3.89, 5.73, 37.92], [0.81, 2.91, 36.28], [3.42, 4.8, 36.28], [4.17, 3.06, 36.28], [1.55, 4.65, 36.28], [3.45, 1.89, 34.64], [0.83, 5.82, 34.64], [1.28, 1.98, 34.64], [3.89, 5.73, 34.64], [0.81, 2.91, 33.01], [3.42, 4.8, 33.01], [4.17, 3.06, 33.01], [1.55, 4.65, 33.01], [3.45, 1.89, 31.37], [0.83, 5.82, 31.37], [1.28, 1.98, 31.37], [3.89, 5.73, 31.37], [0.8, 2.91, 29.78], [3.42, 4.8, 29.77], [4.16, 3.06, 29.72], [1.54, 4.65, 29.68], [3.45, 1.89, 28.05], [0.9, 5.78, 27.94], [1.29, 1.91, 28.25], [3.96, 5.75, 28.18], [0.88, 2.73, 26.63], [3.57, 4.8, 26.66], [4.27, 3.08, 26.44], [1.74, 4.47, 26.4]], "largest_force_eV_per_A": 0.041}, "run_times": ["structure search with the learned potential PET-MAD and D3 (118 atoms): 317 s on 16 vCPUs (AMD EPYC).", "r²SCAN+rVV10 potentials and edges of a bulk crystal in our DFT code, 2 runs (8 to 14 atoms): 3 to 5 s each on 16 vCPUs (AMD EPYC).", "HSE06 band edges of a bulk crystal in our DFT code, 2 runs (8 to 14 atoms): 8 to 9 s each on 16 vCPUs (AMD EPYC).", "r²SCAN+rVV10 relaxation of a slab in our DFT code, 5 runs (48 to 118 atoms): 41 to 205 s each on 16 vCPUs (AMD EPYC, Intel Xeon).", "r²SCAN+rVV10 single point of a slab in our DFT code, 5 runs (48 to 118 atoms): 15 to 72 s each on 16 vCPUs (AMD EPYC)."]}